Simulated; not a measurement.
{"material": "amorphous La₅₃Si₃₇Al₁₀ oxynitride with 8% N", "family": "silicate, aluminate and oxynitride glasses", "design": {"Al": 10, "Mg": 0, "Sr": 0, "La": 53, "Y": 0, "Sc": 0, "Ta": 0, "Ti": 0, "nitrogen": 8}, "nominal_atomic_percent": {"La": 20.23, "Si": 14.12, "Al": 3.82, "O": 56.89, "N": 4.95}, "method": "One small cell of this glass, which a learned potential quenched from the melt. r²SCAN in the DFT code relaxed the atoms without spin, in a cell whose volume the potential had set, and HSE06 was run on the result. A gap lies between a cell's highest filled and lowest empty levels at Γ, so tail and defect states count. The formation energy is from the elements' crystals and O₂ and N₂ molecules, with no correction. The quench is many orders of magnitude faster than any real melt's, and the glass has no hydrogen or pores, so a deposited film may be denser or lighter. This composition may crystallise, unmix or lose nitrogen when it is really melted.", "check_against_measurements": "None of these values has been checked against measurements.", "atoms_in_the_cell": {"Al": 3, "La": 17, "N": 4, "O": 46, "Si": 11}, "shows_crystalline_order": false, "formation_energy_ev_per_atom": -3.24, "r2scan_gap_ev": 3.812, "hse06_gap_ev": 4.768, "relaxation": {"converged": true, "steps": 8, "energy_change_ev": -0.132, "largest_force_left_ev_per_angstrom": 0.032}, "structure_from_the_learned_potential": {"cubic_cell_side_angstrom": 10.632, "positions_angstrom": {"Al": [[2.358, 2.506, 6.902], [4.893, 2.517, 4.628], [7.213, 9.1, 1.867]], "La": [[7.643, 0.647, 4.297], [8.289, 7.498, 9.931], [3.57, 5.366, 6.274], [0.579, 5.032, 8.364], [0.376, 8.776, 1.973], [3.994, 7.049, 0.105], [1.381, 1.436, 3.773], [4.313, 9.328, 4.181], [7.412, 7.434, 5.666], [6.387, 4.696, 2.253], [0.455, 8.612, 5.717], [7.669, 3.903, 9.516], [0.064, 4.136, 1.227], [3.312, 2.938, 10.147], [10.573, 0.9, 9.77], [5.932, 10.491, 9.435], [10.398, 4.772, 4.749]], "N": [[0.668, 2.753, 6.209], [4.242, 9.401, 8.012], [4.001, 4.796, 0.987], [8.68, 7.982, 1.732]], "O": [[3.192, 0.105, 2.697], [6.82, 5.64, 0.138], [2.721, 8.963, 0.773], [8.641, 9.345, 6.2], [9.776, 0.692, 7.228], [6.578, 1.97, 0.023], [7.105, 6.526, 3.519], [9.529, 5.35, 9.948], [10.586, 8.849, 10.248], [4.549, 3.271, 3.092], [2.194, 3.064, 1.955], [0.042, 10.178, 3.92], [9.092, 2.252, 0.494], [1.467, 9.384, 8.168], [10.54, 3.072, 3.317], [6.572, 3.859, 7.53], [5.439, 0.885, 4.581], [4.292, 6.604, 8.246], [9.514, 3.032, 8.258], [4.955, 7.574, 5.954], [1.342, 5.854, 6.194], [2.654, 1.092, 7.947], [8.529, 2.662, 5.842], [10.27, 7.514, 7.991], [7.372, 2.481, 2.565], [6.576, 7.99, 8.005], [3.42, 2.779, 5.526], [2.827, 3.887, 7.942], [1.25, 0.441, 1.053], [7.021, 0.54, 7.219], [3.826, 0.692, 0.099], [6.668, 9.26, 3.561], [1.406, 6.512, 1.927], [6.229, 8.8, 0.416], [6.215, 3.683, 4.986], [2.058, 7.819, 4.109], [9.562, 7.198, 4.234], [1.739, 6.914, 9.452], [2.547, 10.037, 5.89], [2.824, 5.161, 3.613], [7.853, 0.13, 1.626], [4.053, 7.271, 2.6], [8.455, 9.992, 9.028], [9.045, 5.266, 2.53], [8.284, 5.199, 5.984], [1.057, 3.056, 9.966]], "Si": [[7.708, 1.692, 1.194], [4.978, 7.932, 7.6], [9.835, 2.304, 6.856], [7.353, 3.862, 6.136], [2.589, 6.725, 3.027], [2.822, 10.14, 7.5], [8.389, 10.382, 7.45], [8.62, 6.791, 2.909], [3.352, 4.102, 2.371], [2.826, 10.536, 1.108], [0.759, 8.13, 9.031]]}}, "structure_relaxed_by_dft": {"cubic_cell_side_angstrom": 10.632, "positions_angstrom": {"Al": [[2.331, 2.53, 6.913], [4.87, 2.536, 4.649], [7.282, 9.145, 1.896]], "La": [[7.591, 0.7, 4.342], [8.282, 7.462, 9.982], [3.495, 5.418, 6.232], [0.535, 5.029, 8.364], [0.438, 8.785, 1.966], [3.946, 7.032, 0.052], [1.39, 1.436, 3.814], [4.296, 9.319, 4.129], [7.386, 7.445, 5.709], [6.356, 4.755, 2.245], [0.482, 8.57, 5.701], [7.668, 3.87, 9.577], [0.094, 4.148, 1.247], [3.309, 2.923, 10.132], [10.556, 0.905, 9.745], [5.95, 10.477, 9.412], [10.296, 4.742, 4.768]], "N": [[0.652, 2.789, 6.212], [4.196, 9.408, 8.055], [3.997, 4.77, 0.966], [8.705, 7.972, 1.749]], "O": [[3.14, 0.082, 2.668], [6.787, 5.67, 0.141], [2.755, 8.961, 0.738], [8.758, 9.219, 6.257], [9.785, 0.687, 7.131], [6.639, 1.911, 0.053], [7.109, 6.551, 3.543], [9.509, 5.333, 9.989], [10.577, 8.851, 10.247], [4.559, 3.285, 3.102], [2.211, 3.025, 1.952], [0.108, 10.154, 3.924], [9.134, 2.28, 0.516], [1.422, 9.369, 8.144], [10.551, 3.063, 3.328], [6.571, 3.672, 7.609], [5.384, 0.897, 4.553], [4.275, 6.604, 8.196], [9.496, 2.986, 8.273], [4.948, 7.65, 5.946], [1.302, 5.906, 6.173], [2.591, 1.095, 7.949], [8.545, 2.711, 5.834], [10.254, 7.451, 8.047], [7.402, 2.533, 2.567], [6.523, 8.041, 8.048], [3.39, 2.778, 5.535], [2.798, 3.925, 7.921], [1.263, 0.433, 0.963], [7.062, 0.446, 6.962], [3.859, 0.702, 0.088], [6.686, 9.286, 3.579], [1.469, 6.522, 1.851], [6.302, 8.88, 0.434], [6.195, 3.684, 5.045], [2.09, 7.802, 4.053], [9.558, 7.189, 4.282], [1.749, 6.923, 9.448], [2.531, 10.039, 5.89], [2.81, 5.147, 3.585], [7.985, 0.159, 1.709], [4.101, 7.238, 2.574], [8.439, 10.083, 8.978], [9.085, 5.293, 2.561], [8.19, 5.211, 6.131], [1.066, 3.081, 9.963]], "Si": [[7.765, 1.699, 1.235], [4.941, 7.96, 7.594], [9.83, 2.306, 6.85], [7.314, 3.833, 6.212], [2.623, 6.706, 2.978], [2.788, 10.14, 7.505], [8.419, 10.355, 7.378], [8.629, 6.808, 2.949], [3.357, 4.077, 2.354], [2.841, 10.537, 1.065], [0.741, 8.117, 9.039]]}}, "run_times": ["a learned potential's quench at 7 K/ps in LAMMPS, 4 melts to a run, 4 runs (398 to 401 atoms): 2,534 to 4,095 s each on 4 vCPUs (AMD EPYC, Intel Xeon).", "a learned potential's quench of 6 small cells in LAMMPS (81 atoms): 174 s on 4 vCPUs (Intel Xeon).", "r²SCAN relaxation, 6 runs (79 to 81 atoms): 31 to 68 s each on 16 vCPUs (AMD EPYC).", "r²SCAN single point, 6 runs (79 to 81 atoms): 7 to 14 s each on 16 vCPUs (AMD EPYC, Intel Xeon).", "HSE06 single point, 6 runs (79 to 81 atoms): 15 to 31 s each on 16 vCPUs (AMD EPYC)."]}